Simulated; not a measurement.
{"series": "Diffusion of B along the (11-22)[1-100] symmetric tilt boundary of metals", "what_changes": "the host", "about": "These values are gathered from the members' own records, and the series may have further members that aren't given here. A pair of members is compared in the methods that have both. The methods disagree on it if two put it in opposite orders, each by more than any stated margin, and it's otherwise too close to tell if one is within that margin. Signs are counted likewise. A percentage is null where the mean size is within the margin. Agreement between methods doesn't show that they're right.", "quantities": [{"quantity": "activation energy in the easiest direction, in eV", "methods_and_checks": [{"for": ["Co (hcp)"], "about": "Each activation energy counts from the lowest state in its own cell, so a boundary that binds the mover can have a higher one than the crystal and still carry more. H, B, C, N and O were made to travel only as interstitials. This sort missed its lab check, of activation energies in metals. Differences between guests in one metal were off by 0.41 eV, or 148% of their measured size. Differences between metals' self-diffusion were off by 0.50 eV, or 54% of their measured size. Most guests' measurements are of the triple product, which includes segregation, and were compared with the route's top over the guest in the perfect crystal. The median of three of our higher-energy boundaries stood for a polycrystal. Each was taken in its easiest direction, though a real polycrystal needs the harder ones too."}, {"for": ["Ru (hcp)"], "about": "r²SCAN forms and saddles in the DFT code, from a learned potential's search, with the other methods as single points on those structures, scaled to their own lattices. They're at 0 K, with one defect in a small periodic cell. Each activation energy counts from the lowest state in its own cell, so a boundary that binds the mover can have a higher one than the crystal and still carry more. H, B, C, N and O were made to travel only as interstitials. This sort missed its lab check, of activation energies in metals. Differences between guests in one metal were off by 0.41 eV, or 148% of their measured size. Differences between metals' self-diffusion were off by 0.50 eV, or 54% of their measured size. Most guests' measurements are of the triple product, which includes segregation, and were compared with the route's top over the guest in the perfect crystal. The median of three of our higher-energy boundaries stood for a polycrystal. Each was taken in its easiest direction, though a real polycrystal needs the harder ones too."}], "members": [{"member": "Co (hcp)"}, {"member": "Ru (hcp)", "r²SCAN": 2.22, "PBEsol": 2.39, "RPBE": 2.11}]}, {"quantity": "segregation energy of the lowest state, in eV (negative where it's bound)", "methods_and_checks": [{"for": ["Co (hcp)"], "about": "Each activation energy counts from the lowest state in its own cell, so a boundary that binds the mover can have a higher one than the crystal and still carry more. H, B, C, N and O were made to travel only as interstitials. This sort missed its lab check, of activation energies in metals. Differences between guests in one metal were off by 0.41 eV, or 148% of their measured size. Differences between metals' self-diffusion were off by 0.50 eV, or 54% of their measured size. Most guests' measurements are of the triple product, which includes segregation, and were compared with the route's top over the guest in the perfect crystal. The median of three of our higher-energy boundaries stood for a polycrystal. Each was taken in its easiest direction, though a real polycrystal needs the harder ones too."}, {"for": ["Ru (hcp)"], "about": "r²SCAN forms and saddles in the DFT code, from a learned potential's search, with the other methods as single points on those structures, scaled to their own lattices. They're at 0 K, with one defect in a small periodic cell. Each activation energy counts from the lowest state in its own cell, so a boundary that binds the mover can have a higher one than the crystal and still carry more. H, B, C, N and O were made to travel only as interstitials. This sort missed its lab check, of activation energies in metals. Differences between guests in one metal were off by 0.41 eV, or 148% of their measured size. Differences between metals' self-diffusion were off by 0.50 eV, or 54% of their measured size. Most guests' measurements are of the triple product, which includes segregation, and were compared with the route's top over the guest in the perfect crystal. The median of three of our higher-energy boundaries stood for a polycrystal. Each was taken in its easiest direction, though a real polycrystal needs the harder ones too."}], "members": [{"member": "Co (hcp)"}, {"member": "Ru (hcp)", "r²SCAN": -1.52, "PBEsol": -1.62, "RPBE": -1.41}]}, {"quantity": "activation energy in the easiest direction less the perfect crystal's, in eV", "methods_and_checks": [{"for": ["Co (hcp)"], "about": "Each activation energy counts from the lowest state in its own cell, so a boundary that binds the mover can have a higher one than the crystal and still carry more. H, B, C, N and O were made to travel only as interstitials. This sort missed its lab check, of activation energies in metals. Differences between guests in one metal were off by 0.41 eV, or 148% of their measured size. Differences between metals' self-diffusion were off by 0.50 eV, or 54% of their measured size. Most guests' measurements are of the triple product, which includes segregation, and were compared with the route's top over the guest in the perfect crystal. The median of three of our higher-energy boundaries stood for a polycrystal. Each was taken in its easiest direction, though a real polycrystal needs the harder ones too."}, {"for": ["Ru (hcp)"], "about": "r²SCAN forms and saddles in the DFT code, from a learned potential's search, with the other methods as single points on those structures, scaled to their own lattices. They're at 0 K, with one defect in a small periodic cell. Each activation energy counts from the lowest state in its own cell, so a boundary that binds the mover can have a higher one than the crystal and still carry more. H, B, C, N and O were made to travel only as interstitials. This sort missed its lab check, of activation energies in metals. Differences between guests in one metal were off by 0.41 eV, or 148% of their measured size. Differences between metals' self-diffusion were off by 0.50 eV, or 54% of their measured size. Most guests' measurements are of the triple product, which includes segregation, and were compared with the route's top over the guest in the perfect crystal. The median of three of our higher-energy boundaries stood for a polycrystal. Each was taken in its easiest direction, though a real polycrystal needs the harder ones too."}], "members": [{"member": "Co (hcp)"}, {"member": "Ru (hcp)", "r²SCAN": 0.47, "PBEsol": 0.58, "RPBE": 0.44}]}, {"quantity": "activation energy of that mover's dilute flux in the easiest direction less the perfect crystal's, in eV (with the segregation energy counted)", "methods_and_checks": [{"for": ["Co (hcp)"], "about": "Each activation energy counts from the lowest state in its own cell, so a boundary that binds the mover can have a higher one than the crystal and still carry more. H, B, C, N and O were made to travel only as interstitials. This sort missed its lab check, of activation energies in metals. Differences between guests in one metal were off by 0.41 eV, or 148% of their measured size. Differences between metals' self-diffusion were off by 0.50 eV, or 54% of their measured size. Most guests' measurements are of the triple product, which includes segregation, and were compared with the route's top over the guest in the perfect crystal. The median of three of our higher-energy boundaries stood for a polycrystal. Each was taken in its easiest direction, though a real polycrystal needs the harder ones too."}, {"for": ["Ru (hcp)"], "about": "r²SCAN forms and saddles in the DFT code, from a learned potential's search, with the other methods as single points on those structures, scaled to their own lattices. They're at 0 K, with one defect in a small periodic cell. Each activation energy counts from the lowest state in its own cell, so a boundary that binds the mover can have a higher one than the crystal and still carry more. H, B, C, N and O were made to travel only as interstitials. This sort missed its lab check, of activation energies in metals. Differences between guests in one metal were off by 0.41 eV, or 148% of their measured size. Differences between metals' self-diffusion were off by 0.50 eV, or 54% of their measured size. Most guests' measurements are of the triple product, which includes segregation, and were compared with the route's top over the guest in the perfect crystal. The median of three of our higher-energy boundaries stood for a polycrystal. Each was taken in its easiest direction, though a real polycrystal needs the harder ones too."}], "members": [{"member": "Co (hcp)"}, {"member": "Ru (hcp)", "r²SCAN": -1.05, "PBEsol": -1.04, "RPBE": -0.97}]}]}